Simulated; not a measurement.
{"series": "Core-level shifts of O in cubic BN", "what_changes": "its site, its partner and the charge", "about": "These values are gathered from the members' own records, and the series may have further members that aren't given here. A pair of members is compared in the methods that have both. The methods disagree on it if two put it in opposite orders, each by more than any stated margin, and it's otherwise too close to tell if one is within that margin. Signs are counted likewise. A percentage is null where the mean size is within the margin. Agreement between methods doesn't show that they're right.", "quantities": [{"quantity": "its O 1s shift, against the line of O_N(+1) in the same crystal, in eV", "methods_and_checks": ["Each is a ΔSCF shift in VASP, with a whole core hole, on r²SCAN's structure in a cell of 216 sites, and is positive for a higher binding energy. A small v is a vacancy. This method missed its lab check: r²SCAN's shifts of hosts' atoms were a mean 56% off those measured for the same bonds at surfaces, at interfaces and in films, mostly too large at charged defects and too small at neutral ones, and its shifts of guests were 89% off. That of Si–H in silicon had the wrong sign, and no metal's line was checked."], "members": [{"member": "Be_B–O_N(0)", "note": "The O has 3 B at 1.60 Å and 1 Be at 1.70 Å.", "r²SCAN": -0.88, "HSE06": -0.91, "PBEsol": -0.91}, {"member": "C_B–O_N(0)", "note": "The O has 3 B at 1.51 Å.", "r²SCAN": -2.12, "HSE06": -2.19, "PBEsol": -2.1}, {"member": "C_N–O_N(0)", "note": "The O has 4 B at 1.59 to 1.74 Å.", "r²SCAN": -0.87, "HSE06": -0.88, "PBEsol": -0.87}, {"member": "Mg_B–O_N(0)", "note": "The O has 3 B at 1.58 Å and 1 Mg at 1.81 Å.", "r²SCAN": -0.94, "HSE06": -0.98, "PBEsol": -1.0}, {"member": "O_N(-1)", "note": "The O has 3 B at 1.53 to 1.54 Å.", "r²SCAN": -2.09, "HSE06": -2.13, "PBEsol": -2.12}, {"member": "O_N–H_i(0)", "note": "The O has 3 B at 1.55 Å.", "r²SCAN": -1.56, "HSE06": -1.6, "PBEsol": -1.58}, {"member": "O_N–O_N(0), its first O", "note": "The O has 3 B at 1.53 to 1.54 Å.", "r²SCAN": -1.64, "HSE06": -1.69, "PBEsol": -1.66}, {"member": "O_N–O_N(0), its second O", "note": "The O has 3 B at 1.47 to 1.49 Å.", "r²SCAN": -2.11, "HSE06": -2.19, "PBEsol": -2.1}, {"member": "O_N–S_N(0)", "note": "The O has 3 B at 1.46 to 1.58 Å.", "r²SCAN": -2.42, "HSE06": -2.48, "PBEsol": -2.4}, {"member": "O_N–Si_B(0)", "note": "The O has 2 B at 1.44 Å and 1 Si at 1.68 Å.", "r²SCAN": -2.27, "HSE06": -2.38, "PBEsol": -2.3}, {"member": "O_N–v_B(-2)", "note": "The O has 3 B at 1.52 Å.", "r²SCAN": -2.85, "HSE06": -2.91, "PBEsol": -2.89}, {"member": "O_N–v_N(0)", "note": "The O has 3 B at 1.52 to 1.53 Å.", "r²SCAN": -1.64, "HSE06": -1.69, "PBEsol": -1.66}], "agreement": {"margin": 0.1, "all methods": {"on_each_member's_sign": {"agree": 12, "disagree": 0}, "on_each_pair's_order": {"agree": 56, "disagree": 0, "too_close_to_tell": 10}}, "HSE06 against r²SCAN": {"on_each_member's_sign": {"agree": 12, "disagree": 0}, "on_each_pair's_order": {"agree": 56, "disagree": 0, "too_close_to_tell": 10}, "mean_difference": -0.0533, "mean_absolute_difference_as_percent_of_the_mean_size": 3.0, "mean_absolute_difference_in_changes_between_members_as_percent_of_their_mean_size": 3.9}, "PBEsol against r²SCAN": {"on_each_member's_sign": {"agree": 12, "disagree": 0}, "on_each_pair's_order": {"agree": 56, "disagree": 0, "too_close_to_tell": 10}, "mean_difference": -0.0167, "mean_absolute_difference_as_percent_of_the_mean_size": 1.4, "mean_absolute_difference_in_changes_between_members_as_percent_of_their_mean_size": 3.8}}}]}